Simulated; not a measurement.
{"material": "P6₂22 NbSi₂(10-11) on Fm-3m LaN(100)", "family": "metals on semiconductors and insulators", "design": {"substrate": "LaN", "film": "NbSi2", "fit": 1}, "method": "One abrupt interface between two stoichiometric slabs in vacuum, at 0 K, with the film strained to the substrate. Indices are on the axes of each space group's standard setting. Each crystal was relaxed beforehand in r²SCAN+rVV10 in VASP. The learned potential PET-MAD ranked its faces and endings, and with D3 chose the arrangement, and but for magnetic metals and some other magnets set the film's thinning and inner displacements and each slab's far face, which DFT holds as they are. r²SCAN+rVV10 in our DFT code (PAW, 480 eV, dipole correction) relaxed up to 6 Å on each side of the interface, and the same atoms of each slab alone, for up to three pairs of endings. The values are those of the pair with the highest work of separation less the cost of its two cuts, which is the potential's less what the bare slabs gain in DFT. Band edges are those of the unstrained bulk crystals in HSE06, plus any spin–orbit shift from r²SCAN in VASP, lined up by the atoms' potentials in each slab's middle, and followed to the interface along any field there.", "check_against_measurements": {"summary": "The barriers were compared with published measurements on 249 pairs, whatever face was measured and with a pair's two barriers related by its measured gap, and were 0.45 eV off for electrons and 0.53 for holes (root mean square), with the largest misses on wide gaps. Their differences between two substrates under one metal beat predicting none, though for electrons only narrowly without the gaps of over 5 eV, but those between two metals on one substrate didn't: they were 0.44 eV off against 0.38, though 70% of those measured at 0.2 eV or more had the right sign. The works were compared with those of 62 pairs, mostly from liquid drops on ceramics or glass and then raised by 28% (the median by which the solid metals' calculated surface energies exceed their liquids' measured surface tensions), and were 0.76 J/m² too high on average, most of all on nitrides, SiC and diamond, and their differences were worse than predicting none (1.04 against 0.54 J/m²). The dipole is unchecked. Where two metals' barriers were calculated to differ by 0.65 eV or more, the measured difference was typically a third of that, so a ranking of metals is the calculation's, and may not hold in real contacts. The 25 electron barriers that were calculated at 0.6 eV or less, with 1.5 eV or more for holes, were 0.5 eV too low on average. About a fifth of the library was added after this comparison: most of its magnets, ordered alloys and semimetals, every crystal of over 24 atoms, and those with Pr, Nd or a noble gas. Eleven electron barriers with those metals, seven of them Cr's, were then 0.77 eV off, or 0.43 without Cr on BN, which was 2.2 eV too low. Three more were stopped unfinished.", "properties": {"electron barrier": {"bar": "missed, with an error in a change of substrate of 0.63 eV, against a bar of 0.40 and 1.31 for predicting no change", "least_change_taken_as_resolved": "0.65 eV"}, "hole barrier": {"bar": "missed, with an error in a change of substrate of 0.80 eV, against a bar of 0.40 and 1.71 for predicting no change", "least_change_taken_as_resolved": "0.8 eV"}}, "failed": {"a barrier's change between two metals on one substrate": "an error of 0.44 eV, against a bar of 0.40 and 0.38 for predicting no change", "work of separation": "an error in a change of 1.04 J/m², against a bar of 0.45 and 0.54 for predicting no change"}}, "known_limit": "Against measurements of liquid metals on crystals with a gap, this method's works of separation did worse than predicting no change. They are those of ideal, clean faces, and can be many times the measured ones, above all on diamond, SiC and nitrides. Our DFT code often warns that a k-mesh, which is shifted off Γ, lacks the crystal's symmetry. For 107 bulk crystals with that warning, the HSE06 gaps were within 0.1 eV of VASP's. Its effect on the slabs is untested.", "warnings": ["Nothing tests how far the two crystals would react in time, or whether this interface could be grown. Other faces, endings or oxygen contents can give very different values."], "caution": "Some of these results are doubtful; see the notes after them.", "substrate": {"formula": "LaN", "space_group": "Fm-3m", "lattice_lengths_A": [5.29, 5.29, 5.29], "face": "(100)", "cells_in_the_ending": 1, "outer_planes_before_relaxing": "LaN, LaN at 2.6 Å", "on_the_relaxed_bare_face": "each element's outermost atom lies at a depth of 0.0 Å for La and 0.2 Å for N", "hse06_gap_eV": 0.64, "r2scan_rvv10_gap_without_spin_orbit_coupling_eV": 0.13, "spin_orbit_coupling_included": true, "bare_ionisation_energy_eV": 3.41, "bare_electron_affinity_eV": 2.77}, "film": {"formula": "NbSi2", "space_group": "P6_222", "lattice_lengths_A": [4.785, 4.785, 6.576], "face": "(10-11)", "cells_in_the_ending": 1, "outer_planes_before_relaxing": "Si₂, Si at 0.7 Å, NbSi at 1.2 Å, Nb at 1.8 Å", "on_the_relaxed_bare_face": "each element's outermost atom lies at a depth of 0.0 Å for Si and 1.9 Å for Nb", "note": "The lattice lengths are the unstrained crystal's, and the bare levels the strained film's.", "bare_work_function_eV": 4.79}, "fit": "3 cells of NbSi₂(10-11) on 8 of LaN(100), with [01-1-1] along [001], in 111.9 Å² and 252 atoms; the film is strained by +4.2% and −3.7% in the plane and +0.5% along its normal", "values": {"electron_barrier_eV": -0.35, "hole_barrier_eV": 1.0, "work_of_separation_J_per_m2": 1.91, "shortest_distance_across_A": 1.71, "interface_dipole_eV": 2.38}, "standard_errors": {"work_of_separation_J_per_m2": 0.07, "electron_barrier_eV": 0.37, "hole_barrier_eV": 0.37, "interface_dipole_eV": 0.36, "shortest_distance_across_A": 0.02}, "definitions": {"electron_barrier_eV": "The substrate's conduction edge less the Fermi level.", "hole_barrier_eV": "The Fermi level less the substrate's valence edge.", "work_of_separation_J_per_m2": "The energy to part the interface into two relaxed slabs, with the film still strained.", "shortest_distance_across_A": "The shortest distance between an atom of the substrate and one of the film.", "interface_dipole_eV": "How far joining raises the film's levels against the substrate's, from where a common vacuum level puts them.", "standard_errors": "Rough allowances for tied endings, a field in a slab, charge in r²SCAN's bands or a semimetal's gap on the k-mesh. They aren't statistical, and leave out the method's own error."}, "search": ["the learned potential PET-MAD, with D3's dispersion, relaxed 30 placings of 3 pairs of endings, and has a work of separation of 2.16 J/m² for this one", "LaN ends, before relaxing and in one cell of its face, in LaN, LaN at 2.6 Å", "NbSi₂ ends, before relaxing and in one cell of its face, in Si₂, Si at 0.7 Å, NbSi at 1.2 Å, Nb at 1.8 Å", "NbSi₂ is chiral, and the search may have laid it in either hand"], "other_endings": ["in the same DFT with NbSi₂ ending in Si, NbSi at 0.5 Å, Nb at 1.1 Å, NbSi at 1.7 Å, which ranks 0.13 J/m² behind: electron barrier −0.53 eV, hole barrier 1.17 eV, dipole +2.31 eV and work of separation 1.77 J/m², with a bare work function of 4.55 eV for NbSi₂ and Si–N nearest across (its joined cell's furthest atom, of Si, moved 2.00 Å; less sure, for charge in r²SCAN's own bands, a negative barrier and a rearranged joined cell)", "in the same DFT with NbSi₂ ending in Si, Si at 0.7 Å, NbSi at 1.2 Å, Nb at 1.8 Å (the cut goes through a plane of Si₂, and leaves it partly filled, with Si), which ranks 0.16 J/m² behind: electron barrier −0.37 eV, hole barrier 1.01 eV, dipole +2.27 eV and work of separation 1.60 J/m², with a bare work function of 4.67 eV for NbSi₂ and Si–N nearest across (its joined cell's furthest atom, of Si, moved 1.59 Å; less sure, for charge in r²SCAN's own bands, a negative barrier and a rearranged joined cell)", "another pair of endings ties with the first, in this ranking or in the potential's alone, so its values could have come first"], "bonding": "shortest distance across 1.71 Å (Si–N, the film's atom first); contacts within 1.17 times their covalent radii and 0.7 Å of both atoms' shortest: Si–N 4.5 per nm² at 1.71–1.80 Å, Si–La 8.0 per nm² at 2.98–3.59 Å, Nb–La 2.7 per nm² at 3.62–3.72 Å", "structure": {"cell_A": [[7.481, 7.481, 0.0], [-7.481, 7.481, 0.0], [0.0, 0.0, 50.4]], "symbols": "La N La N La N La N La N La N La N La N La N La N La N La N La N La N La N La N La N La N La N La N La N La N La N La N La N La N La N La N La N La N La N La N La N La N La N La N La N La N La N La N La N La N La N La N La N La N La N La N La N La N La N La N La N La N La N La N La N La N La N La N La N La N La N La N La N La N La N La N La N La N La N La N Si Si Nb Nb Nb Si Si Si Si Si Si Nb Nb Nb Si Si Si Si Si Si Nb Nb Nb Si Si Si Si Si Si Nb Nb Nb Si Si Si Si Si Si Nb Nb Nb Si Si Si Si Si Si Nb Nb Nb Si Si Si Si Si Si Nb Nb Nb Si Si Si Si Si Si Nb Nb Nb Si Si Si Si Si Si Nb Nb Nb Si Si Si Si Si Si Nb Nb Nb Si Si Si Si Si Si Nb Nb Nb Si Si Si Si Si Si Nb Nb Nb Si Si Si Si", "substrate_atoms": 144, "positions_from_the_learned_potential_A": [[-3.74, 3.74, 7.11], [-1.88, 5.6, 7.21], [-1.87, 5.61, 9.64], [3.74, 11.22, 9.56], [-3.74, 3.74, 12.24], [-1.87, 5.61, 12.24], [-1.87, 5.61, 14.88], [3.74, 11.22, 14.88], [3.74, 11.22, 17.52], [-1.87, 5.61, 17.52], [-1.87, 5.61, 20.17], [-3.74, 3.74, 20.17], [3.74, 11.22, 22.82], [-1.87, 5.61, 22.82], [-1.88, 5.61, 25.35], [-3.72, 3.74, 25.45], [3.84, 11.04, 27.95], [-1.82, 5.44, 28.04], [-3.74, 7.48, 7.11], [-1.88, 9.34, 7.21], [-1.87, 9.35, 9.64], [-3.74, 7.48, 9.56], [-3.74, 7.48, 12.24], [-1.87, 9.35, 12.24], [-1.87, 9.35, 14.88], [-3.74, 7.48, 14.88], [-3.74, 7.48, 17.52], [-1.87, 9.35, 17.52], [-1.87, 9.35, 20.17], [-3.74, 7.48, 20.17], [-3.74, 7.48, 22.82], [-1.87, 9.35, 22.82], [-1.87, 9.37, 25.42], [-3.72, 7.46, 25.51], [-3.66, 7.45, 28.05], [-2.01, 9.47, 28.02], [0.0, 0.0, 7.11], [-5.62, 9.34, 7.21], [-5.61, 9.35, 9.64], [7.48, 7.48, 9.56], [-7.48, 7.48, 12.24], [-5.61, 9.35, 12.24], [-5.61, 9.35, 14.88], [0.0, 0.0, 14.88], [0.0, 0.0, 17.52], [1.87, 1.87, 17.52], [-5.61, 9.35, 20.17], [-7.48, 7.48, 20.17], [0.0, 0.0, 22.82], [-5.61, 9.35, 22.82], [-5.56, 9.32, 25.36], [-7.43, 7.48, 25.5], [-0.06, 0.11, 28.03], [-5.52, 9.28, 28.02], [0.0, 3.74, 7.11], [1.86, 5.6, 7.21], [1.87, 5.61, 9.64], [-0.0, 3.74, 9.56], [0.0, 3.74, 12.24], [1.87, 5.61, 12.24], [1.87, 5.61, 14.88], [0.0, 3.74, 14.88], [0.0, 3.74, 17.52], [1.87, 5.61, 17.52], [1.87, 5.61, 20.17], [0.0, 3.74, 20.17], [0.0, 3.74, 22.82], [1.87, 5.61, 22.82], [1.89, 5.64, 25.33], [0.02, 3.74, 25.37], [0.03, 3.68, 27.79], [1.88, 5.77, 27.74], [0.0, 7.48, 7.11], [1.86, 9.34, 7.21], [1.87, 9.35, 9.64], [-0.0, 7.48, 9.56], [0.0, 7.48, 12.24], [1.87, 9.35, 12.24], [1.87, 9.35, 14.88], [0.0, 7.48, 14.88], [0.0, 7.48, 17.52], [1.87, 9.35, 17.52], [1.87, 9.35, 20.17], [0.0, 7.48, 20.17], [0.0, 7.48, 22.82], [1.87, 9.35, 22.82], [1.84, 9.34, 25.36], [-0.07, 7.49, 25.46], [0.05, 7.33, 28.01], [1.74, 9.46, 27.78], [0.0, 11.22, 7.11], [1.86, 13.08, 7.21], [-5.61, 5.61, 9.64], [-0.0, 11.22, 9.56], [0.0, 11.22, 12.24], [-5.61, 5.61, 12.24], [-5.61, 5.61, 14.88], [-0.0, 11.22, 14.88], [-0.0, 11.22, 17.52], [-5.61, 5.61, 17.52], [-5.61, 5.61, 20.17], [0.0, 11.22, 20.17], [-0.0, 11.22, 22.82], [-5.61, 5.61, 22.82], [1.88, 13.08, 25.42], [-0.02, 11.26, 25.47], [-0.15, 11.41, 28.01], [-5.41, 5.48, 27.98], [3.74, 3.74, 7.11], [-1.88, 13.08, 7.21], [-1.87, 13.09, 9.64], [3.74, 3.74, 9.56], [-3.74, 11.22, 12.24], [5.61, 5.61, 12.24], [5.61, 5.61, 14.88], [-3.74, 11.22, 14.88], [-3.74, 11.22, 17.52], [5.61, 5.61, 17.52], [5.61, 5.61, 20.17], [-3.74, 11.22, 20.17], [-3.74, 11.22, 22.82], [-1.87, 13.09, 22.82], [5.6, 5.63, 25.37], [-3.77, 11.18, 25.43], [3.66, 3.9, 28.0], [5.47, 5.56, 27.79], [3.74, 7.48, 7.11], [5.6, 9.34, 7.21], [-1.87, 1.87, 9.64], [3.74, 7.48, 9.56], [3.74, 7.48, 12.24], [5.61, 9.35, 12.24], [-1.87, 1.87, 14.88], [3.74, 7.48, 14.88], [3.74, 7.48, 17.52], [5.61, 9.35, 17.52], [5.61, 9.35, 20.17], [3.74, 7.48, 20.17], [3.74, 7.48, 22.82], [-1.87, 1.87, 22.82], [5.59, 9.3, 25.36], [3.74, 7.53, 25.46], [3.75, 7.36, 28.11], [-1.75, 1.94, 27.83], [0.27, 8.62, 43.29], [-2.44, 9.84, 42.73], [2.49, 12.3, 42.7], [-0.26, 11.12, 42.12], [-3.1, 7.31, 41.61], [1.88, 9.79, 41.93], [-0.93, 8.61, 41.12], [1.18, 12.39, 40.43], [-3.82, 9.88, 40.45], [-1.71, 11.12, 39.81], [-4.52, 7.25, 39.36], [0.43, 9.84, 39.28], [-2.41, 8.59, 38.69], [2.25, 12.32, 38.1], [-0.29, 12.26, 38.07], [-3.08, 11.11, 37.58], [-0.97, 9.9, 36.97], [1.52, 9.9, 36.94], [-3.85, 8.61, 36.32], [0.84, 12.25, 35.81], [-1.7, 7.34, 35.78], [2.95, 3.61, 35.19], [0.13, 9.84, 34.61], [-2.43, 9.75, 34.58], [2.31, 11.12, 34.02], [-3.12, 7.4, 33.47], [-0.59, 12.28, 33.44], [1.56, 8.62, 32.81], [-1.3, 9.84, 32.36], [-3.83, 9.81, 32.08], [0.88, 11.11, 31.63], [-2.01, 7.35, 31.25], [-4.56, 7.29, 31.08], [0.1, 8.58, 30.8], [-5.38, 5.4, 29.73], [-2.01, 9.6, 29.79], [0.27, 13.61, 43.29], [5.04, 7.35, 42.73], [-4.99, 9.81, 42.7], [-0.26, 1.15, 42.12], [4.38, 4.82, 41.61], [-5.6, 7.29, 41.93], [-0.93, 13.6, 41.12], [1.18, 2.41, 40.43], [3.66, 7.39, 40.45], [5.77, 8.63, 39.81], [2.97, 4.75, 39.36], [-7.06, 7.35, 39.28], [5.08, 6.1, 38.69], [2.25, 2.35, 38.1], [-0.29, 2.28, 38.07], [4.4, 8.61, 37.58], [6.51, 7.41, 36.97], [-5.97, 7.41, 36.94], [3.63, 6.12, 36.32], [0.84, 2.27, 35.81], [-1.7, 12.33, 35.78], [2.95, 8.62, 35.19], [0.15, 14.8, 34.64], [5.03, 7.28, 34.67], [-5.21, 8.65, 34.01], [4.38, 4.88, 33.43], [-0.62, 2.47, 33.43], [-5.96, 6.11, 32.8], [6.2, 7.03, 32.65], [3.71, 7.32, 32.28], [0.69, 1.06, 31.75], [-2.02, 12.21, 31.12], [2.95, 4.93, 31.11], [0.12, 13.53, 30.72], [1.95, 2.05, 29.76], [5.68, 7.5, 30.49], [0.27, 3.64, 43.29], [-2.44, 4.85, 42.73], [2.49, 7.31, 42.7], [-0.26, 6.13, 42.12], [4.38, 9.8, 41.61], [1.88, 4.8, 41.93], [-0.93, 3.62, 41.12], [1.18, 7.4, 40.43], [-3.82, 4.89, 40.45], [-1.71, 6.14, 39.81], [2.97, 9.74, 39.36], [0.43, 4.86, 39.28], [-2.41, 3.61, 38.69], [2.25, 7.33, 38.1], [-0.29, 7.27, 38.07], [-3.08, 6.12, 37.58], [-0.97, 4.91, 36.97], [1.52, 4.91, 36.94], [3.63, 11.11, 36.32], [0.84, 7.26, 35.81], [-1.7, 2.35, 35.78], [-4.54, 6.1, 35.18], [0.12, 4.85, 34.62], [-2.43, 4.78, 34.57], [2.28, 6.13, 34.07], [4.43, 9.88, 33.42], [-0.61, 7.45, 33.46], [1.56, 3.62, 32.87], [-1.29, 4.83, 32.39], [-3.8, 4.85, 32.11], [0.8, 6.14, 31.77], [-1.89, 2.57, 31.04], [3.14, 9.77, 31.16], [0.37, 3.75, 30.71], [1.67, 9.47, 29.48], [-1.71, 5.23, 29.81]], "relaxed_positions_A": [[-3.74, 3.74, 7.11], [-1.88, 5.6, 7.21], [-1.87, 5.61, 9.64], [3.74, 11.22, 9.56], [-3.74, 3.74, 12.24], [-1.87, 5.61, 12.24], [-1.87, 5.61, 14.88], [3.74, 11.22, 14.88], [3.74, 11.22, 17.52], [-1.87, 5.61, 17.52], [-1.87, 5.61, 20.17], [-3.74, 3.74, 20.17], [3.74, 11.22, 22.82], [-1.87, 5.61, 22.82], [-1.88, 5.61, 25.43], [-3.74, 3.74, 25.5], [3.82, 11.04, 28.0], [-1.89, 5.43, 28.06], [-3.74, 7.48, 7.11], [-1.88, 9.34, 7.21], [-1.87, 9.35, 9.64], [-3.74, 7.48, 9.56], [-3.74, 7.48, 12.24], [-1.87, 9.35, 12.24], [-1.87, 9.35, 14.88], [-3.74, 7.48, 14.88], [-3.74, 7.48, 17.52], [-1.87, 9.35, 17.52], [-1.87, 9.35, 20.17], [-3.74, 7.48, 20.17], [-3.74, 7.48, 22.82], [-1.87, 9.35, 22.82], [-1.88, 9.38, 25.5], [-3.71, 7.48, 25.58], [-3.66, 7.48, 28.13], [-1.98, 9.49, 28.08], [0.0, 0.0, 7.11], [-5.62, 9.34, 7.21], [-5.61, 9.35, 9.64], [7.48, 7.48, 9.56], [-7.48, 7.48, 12.24], [-5.61, 9.35, 12.24], [-5.61, 9.35, 14.88], [0.0, 0.0, 14.88], [0.0, 0.0, 17.52], [1.87, 1.87, 17.52], [-5.61, 9.35, 20.17], [-7.48, 7.48, 20.17], [0.0, 0.0, 22.82], [-5.61, 9.35, 22.82], [-5.58, 9.34, 25.45], [-7.42, 7.47, 25.53], [-0.07, 0.08, 28.11], [-5.55, 9.32, 28.09], [0.0, 3.74, 7.11], [1.86, 5.6, 7.21], [1.87, 5.61, 9.64], [-0.0, 3.74, 9.56], [0.0, 3.74, 12.24], [1.87, 5.61, 12.24], [1.87, 5.61, 14.88], [0.0, 3.74, 14.88], [0.0, 3.74, 17.52], [1.87, 5.61, 17.52], [1.87, 5.61, 20.17], [0.0, 3.74, 20.17], [0.0, 3.74, 22.82], [1.87, 5.61, 22.82], [1.89, 5.63, 25.39], [0.04, 3.75, 25.43], [0.0, 3.69, 27.89], [1.89, 5.81, 27.78], [0.0, 7.48, 7.11], [1.86, 9.34, 7.21], [1.87, 9.35, 9.64], [-0.0, 7.48, 9.56], [0.0, 7.48, 12.24], [1.87, 9.35, 12.24], [1.87, 9.35, 14.88], [0.0, 7.48, 14.88], [0.0, 7.48, 17.52], [1.87, 9.35, 17.52], [1.87, 9.35, 20.17], [0.0, 7.48, 20.17], [0.0, 7.48, 22.82], [1.87, 9.35, 22.82], [1.83, 9.33, 25.44], [-0.09, 7.49, 25.51], [0.05, 7.35, 28.09], [1.74, 9.41, 27.88], [0.0, 11.22, 7.11], [1.86, 13.08, 7.21], [-5.61, 5.61, 9.64], [-0.0, 11.22, 9.56], [0.0, 11.22, 12.24], [-5.61, 5.61, 12.24], [-5.61, 5.61, 14.88], [0.0, 11.22, 14.88], [0.0, 11.22, 17.52], [-5.61, 5.61, 17.52], [-5.61, 5.61, 20.17], [0.0, 11.22, 20.17], [0.0, 11.22, 22.82], [-5.61, 5.61, 22.82], [1.88, 13.08, 25.48], [-0.02, 11.28, 25.51], [-0.18, 11.44, 28.06], [-5.41, 5.52, 28.07], [3.74, 3.74, 7.11], [-1.88, 13.08, 7.21], [-1.87, 13.09, 9.64], [3.74, 3.74, 9.56], [-3.74, 11.22, 12.24], [5.61, 5.61, 12.24], [5.61, 5.61, 14.88], [-3.74, 11.22, 14.88], [-3.74, 11.22, 17.52], [5.61, 5.61, 17.52], [5.61, 5.61, 20.17], [-3.74, 11.22, 20.17], [-3.74, 11.22, 22.82], [-1.87, 13.09, 22.82], [5.58, 5.65, 25.41], [-3.79, 11.19, 25.47], [3.64, 3.93, 28.11], [5.45, 5.63, 27.79], [3.74, 7.48, 7.11], [5.6, 9.34, 7.21], [-1.87, 1.87, 9.64], [3.74, 7.48, 9.56], [3.74, 7.48, 12.24], [5.61, 9.35, 12.24], [-1.87, 1.87, 14.88], [3.74, 7.48, 14.88], [3.74, 7.48, 17.52], [5.61, 9.35, 17.52], [5.61, 9.35, 20.17], [3.74, 7.48, 20.17], [3.74, 7.48, 22.82], [-1.87, 1.87, 22.82], [5.59, 9.3, 25.4], [3.73, 7.56, 25.43], [3.74, 7.38, 28.21], [-1.76, 1.94, 27.83], [0.29, 8.61, 43.4], [-2.43, 9.82, 42.85], [2.51, 12.28, 42.81], [-0.25, 11.1, 42.23], [-3.08, 7.29, 41.72], [1.9, 9.77, 42.05], [-0.91, 8.6, 41.24], [1.2, 12.37, 40.55], [-3.8, 9.86, 40.57], [-1.69, 11.11, 39.92], [-4.5, 7.23, 39.47], [0.44, 9.83, 39.39], [-2.39, 8.58, 38.8], [2.26, 12.3, 38.22], [-0.27, 12.24, 38.18], [-3.07, 11.09, 37.7], [-0.95, 9.88, 37.08], [1.53, 9.88, 37.06], [-3.84, 8.6, 36.44], [0.86, 12.23, 35.93], [-1.68, 7.32, 35.89], [2.98, 3.6, 35.31], [0.16, 9.81, 34.71], [-2.42, 9.72, 34.67], [2.35, 11.1, 34.15], [-3.09, 7.4, 33.58], [-0.55, 12.22, 33.55], [1.6, 8.59, 32.9], [-1.27, 9.8, 32.45], [-3.81, 9.74, 32.08], [0.92, 11.09, 31.72], [-1.99, 7.35, 31.34], [-4.54, 7.23, 31.19], [0.16, 8.52, 30.93], [-5.39, 5.42, 29.81], [-1.98, 9.61, 29.86], [0.29, 13.59, 43.4], [5.06, 7.33, 42.85], [-4.97, 9.79, 42.81], [-0.25, 1.13, 42.23], [4.4, 4.8, 41.72], [-5.58, 7.28, 42.05], [-0.91, 13.58, 41.24], [1.2, 2.4, 40.55], [3.68, 7.37, 40.57], [5.79, 8.61, 39.92], [2.98, 4.73, 39.47], [-7.04, 7.33, 39.39], [5.09, 6.08, 38.8], [2.26, 2.33, 38.22], [-0.27, 2.26, 38.18], [4.42, 8.59, 37.7], [6.53, 7.39, 37.08], [-5.95, 7.39, 37.06], [3.65, 6.1, 36.44], [0.86, 2.26, 35.93], [-1.68, 12.31, 35.89], [2.98, 8.61, 35.3], [0.17, 14.77, 34.74], [5.07, 7.26, 34.77], [-5.17, 8.64, 34.12], [4.4, 4.88, 33.54], [-0.59, 2.47, 33.51], [-5.92, 6.05, 32.9], [6.23, 6.94, 32.73], [3.73, 7.29, 32.36], [0.71, 1.03, 31.85], [-2.0, 12.16, 31.23], [2.98, 4.92, 31.22], [0.11, 13.49, 30.82], [1.93, 2.09, 29.84], [5.76, 7.52, 30.58], [0.29, 3.62, 43.4], [-2.43, 4.84, 42.85], [2.51, 7.3, 42.81], [-0.25, 6.12, 42.23], [4.4, 9.79, 41.72], [1.9, 4.78, 42.05], [-0.91, 3.61, 41.24], [1.2, 7.38, 40.55], [-3.8, 4.88, 40.57], [-1.69, 6.12, 39.92], [2.98, 9.72, 39.47], [0.44, 4.84, 39.39], [-2.39, 3.59, 38.8], [2.26, 7.32, 38.22], [-0.27, 7.25, 38.18], [-3.07, 6.1, 37.7], [-0.95, 4.9, 37.08], [1.53, 4.89, 37.06], [3.65, 11.09, 36.44], [0.86, 7.24, 35.93], [-1.68, 2.33, 35.89], [-4.51, 6.1, 35.31], [0.16, 4.84, 34.71], [-2.41, 4.75, 34.67], [2.33, 6.12, 34.2], [4.45, 9.88, 33.52], [-0.58, 7.42, 33.57], [1.6, 3.58, 32.93], [-1.25, 4.83, 32.46], [-3.78, 4.77, 32.18], [0.85, 6.12, 31.89], [-1.91, 2.57, 31.14], [3.13, 9.72, 31.27], [0.33, 3.71, 30.85], [1.61, 9.56, 29.57], [-1.8, 5.25, 29.85]], "largest_force_eV_per_A": 0.077}, "notes_on_the_results": {"warnings": ["The Fermi level has reached r²SCAN's own conduction band, whose carriers hold it back, so the barriers are less sure. The edges are read just behind the relaxed atoms.", "A negative barrier's size isn't reliable, since the edges were corrected after the charge had settled, and the k-mesh misses the band's extremum. It means that there is little or no barrier, and that the other is about the gap.", "The joined cell has rearranged, moving an atom of Si in NbSi₂ by 2.3 Å, and another search could end elsewhere.", "Alone, the slab of NbSi₂ has rearranged, moving an atom of Si by 2.8 Å, much as in the joined cell. Its bare levels are that slab's, and the work is measured against it."]}, "run_times": ["structure search with the learned potential PET-MAD and D3 (252 atoms): 448 s on 16 vCPUs (Intel Xeon).", "r²SCAN+rVV10 potentials and edges of a bulk crystal in our DFT code (2 atoms): 3 s on 16 vCPUs (AMD EPYC).", "HSE06 band edges of a bulk crystal in our DFT code (2 atoms): 4 s on 16 vCPUs (AMD EPYC).", "r²SCAN+rVV10 relaxation of a slab in our DFT code, 7 runs (108 to 252 atoms): 83 to 1,006 s each on 16 vCPUs (AMD EPYC).", "r²SCAN+rVV10 single point of a slab in our DFT code, 3 runs (252 atoms): 415 to 501 s each on 60 vCPUs (Intel Xeon).", "r²SCAN+rVV10 single point of a slab in our DFT code, 4 runs (108 to 144 atoms): 89 to 364 s each on 16 vCPUs (AMD EPYC)."]}